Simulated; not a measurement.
{"formula": "Ca8Ru3N8", "space_group": "C2/m", "property": "effective masses", "method": {"name": "r²SCAN without spin–orbit coupling or phonons, as the bare bands' conductivity masses, averaged over each edge's carriers at 300 K", "program": "The DFT code and BoltzTraP2 26.3.1", "known_error": "Our tests don't cover masses that fail their checks, or that are from a gap under 0.1 eV."}, "notes": ["Carrier masses, by BoltzTraP2 on the DFT code's bands in r²SCAN without spin–orbit coupling, whose gap is 0.07 eV. They are averaged over the carriers in all of a band edge's valleys at 300 K, with one relaxation time. The figures in these notes are only a guide, and aren't given as values.", "The remaining notes are on the crystal's structure and ground state.", "r²SCAN can choose the wrong magnetic order, or give one to a crystal that really has none."], "caution": "Some of these results are doubtful; see the notes after them.", "structure": {"cell": {"a": 17.967, "b": 4.964, "c": 7.23, "beta": 104.99}, "sites": [["Ca", "4i", 0.0998, 0, 0.4661], ["Ca", "4i", 0.1643, 0, 0.9732], ["Ca", "4i", 0.3017, 0, 0.6958], ["Ca", "4i", 0.4773, 0, 0.2556], ["Ru", "2a", 0, 0, 0], ["Ru", "4i", 0.3121, 0, 0.287], ["N", "4i", 0.0261, 0, 0.7742], ["N", "4i", 0.2144, 0, 0.3292], ["N", "4i", 0.3288, 0, 0.0494], ["N", "4i", 0.4016, 0, 0.5077]], "relaxed_in": "r²SCAN", "starting_structure": "a guess, made by putting other elements into a known structure and scaling its cell"}, "values": {"electron_mass_mₑ": null, "hole_mass_mₑ": null}, "ground_state": {"method": "r²SCAN", "program": "dft", "energy_above_hull_meV_per_atom": 52, "magnetic_order": "antiferromagnetic"}, "notes_on_the_results": {"notes": ["Electrons: 1.63 mₑ along b, 2.67 at 20° from c and 8.94 at 20° from the normal to the bc plane, with a harmonic mean of 2.73. Their density-of-states mass, with all bands and valleys, is 3.52 mₑ. At the edge's own wavevector, the next band of its spin lies 0.06 eV higher. Among the states within 0.1 eV of the edge, that vertical distance falls to zero.", "Holes: 1.80 mₑ along b, 5.94 at 9° from [10−1] and 44.9 at 28° from the normal to the ab plane, with a harmonic mean of 4.01. Their density-of-states mass, with all bands and valleys, is 6.31 mₑ. At the edge's own wavevector, the next band of its spin lies 0.26 eV lower. Among the states within 0.1 eV of the edge, that vertical distance falls to about 0.04 eV.", "The magnetic cell is twice as large as the crystal's primitive cell. That folds the bands, so the next band can be the same one, brought from another wavevector.", "With a gap under 0.1 eV the masses are unsure, since a slight error in the levels could close it, or change a light mass greatly.", "The remaining notes are on the crystal's structure and ground state.", "Calculated moments can open a gap as narrow as this crystal's in one that is really a metal, as r²SCAN's do in TaSe₂, though a real gap may also be wider.", "The ground state leaves out spin–orbit coupling, which is strong on Ru, and can change or remove the moments, and with them the order and any gap."]}, "run_times": {"this_property": ["r²SCAN single point with band energies, 6 runs (38 atoms, 168 k-points, spin-polarised): from 1.9 min (bands at 2 k-points) to 7.2 min (bands at 320 k-points) on 16 vCPUs (AMD EPYC), summing to 22 min.", "BoltzTraP2, band interpolation and Boltzmann transport (38 atoms, 24 bands, 469 irreducible k-points): 9 s on 4 vCPUs (AMD EPYC).", "Together these used 5.8 vCPU-hours."]}}